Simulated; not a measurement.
{"material": "I4/mmm Nd₂O₂Te(102) on Ibam SiS₂(010)", "family": "junctions of semiconductors and insulators", "design": {"substrate": "SiS2", "film": "Nd2O2Te", "fit": 1}, "method": "One abrupt interface between two stoichiometric slabs in vacuum, at 0 K, with the film strained to the substrate. Indices are on the axes of each space group's standard setting. Each crystal was relaxed beforehand in r²SCAN+rVV10 in VASP. The learned potential PET-MAD ranked its faces and endings, and with D3 chose the arrangement, and but for magnetic metals and some other magnets set the film's thinning and inner displacements and each slab's far face, which DFT holds as they are. r²SCAN+rVV10 in our DFT code (PAW, 480 eV, dipole correction) relaxed up to 6 Å on each side of the interface, and the same atoms of each slab alone, for up to three pairs of endings. The values are those of the pair with the highest work of separation less the cost of its two cuts, which is the potential's less what the bare slabs gain in DFT. Band edges are those of the unstrained bulk crystals in HSE06, plus any spin–orbit shift from r²SCAN in VASP, lined up by the atoms' potentials in each slab's middle, and followed to the interface along any field there.", "check_against_measurements": {"summary": "The valence offsets were compared with published measurements on 103 pairs, whatever face was measured, and the conduction offsets on 40, many of them derived from measured gaps. They were 0.91 and 0.93 eV off (root mean square). Half of the valence offsets were within 0.38 eV, but 19 missed by over 1 eV, and the worst by 3.9 eV. Sorted afterwards, those with a face that is said to be made neutral by a partly filled plane, or with a warning of a field, did no better than predicting no change, and those with a gap of over 6 eV were about 1.2 eV off. The work and the dipole are unchecked. About a fifth of the library was added after this comparison: most of its magnets, ordered alloys and semimetals, every crystal of over 24 atoms, and those with Pr, Nd or a noble gas.", "properties": {"valence offset": {"bar": "missed, with a mean error in a change of 0.92 eV, against a bar of 0.35 and 1.76 for predicting no change", "least_change_taken_as_resolved": "0.95 eV"}, "conduction offset": {"bar": "missed, with a mean error in a change of 0.70 eV, against a bar of 0.35 and 1.42 for predicting no change", "least_change_taken_as_resolved": "0.95 eV"}}}, "known_limit": "Our DFT code often warns that a k-mesh, which is shifted off Γ, lacks the crystal's symmetry. For 107 bulk crystals with that warning, the HSE06 gaps were within 0.1 eV of VASP's. Its effect on the slabs is untested.", "warnings": ["The 4f electrons of Nd are held in the core, as for a trivalent atom, by pslibrary's PAW files with an added f projector that was set by agreement with VASP.", "In real Nd₂O₂Te, 4f levels can lie inside this gap, which may then be narrower, and neither code has them.", "Nothing tests how far the two crystals would react in time, or whether this interface could be grown. Other faces, endings or oxygen contents can give very different values."], "substrate": {"formula": "SiS2", "space_group": "Ibam", "lattice_lengths_A": [5.58, 9.494, 5.525], "face": "(010)", "cells_in_the_ending": 1, "outer_planes_before_relaxing": "S₂, Si₂ at 1.1 Å, S₂ at 2.3 Å", "on_the_relaxed_bare_face": "each element's outermost atom lies at a depth of 0.0 Å for S and 1.2 Å for Si", "hse06_gap_eV": 3.88, "r2scan_rvv10_gap_without_spin_orbit_coupling_eV": 3.13, "spin_orbit_coupling_included": false, "bare_ionisation_energy_eV": 6.88, "bare_electron_affinity_eV": 3.01}, "film": {"formula": "Nd2O2Te", "space_group": "I4/mmm", "lattice_lengths_A": [4.046, 4.046, 12.863], "face": "(102)", "cells_in_the_ending": 1, "outer_planes_before_relaxing": "Nd, O₂Te at 0.6 Å, Nd at 1.2 Å, Nd at 1.7 Å", "on_the_relaxed_bare_face": "each element's outermost atom lies at a depth of 0.0 Å for Nd, 0.3 Å for O and 0.5 Å for Te", "note": "The lattice lengths are the unstrained crystal's, and the bare levels the strained film's.", "hse06_gap_eV": 2.17, "r2scan_rvv10_gap_without_spin_orbit_coupling_eV": 1.97, "spin_orbit_coupling_included": true, "bare_ionisation_energy_eV": 3.83, "bare_electron_affinity_eV": 1.66}, "fit": "2 cells of Nd₂O₂Te(102) on 4 of SiS₂(010), with [010] along [101], in 123.3 Å² and 206 atoms; the film is strained by +3.4% and −3.0% in the plane and −0.3% along its normal", "values": {"valence_offset_eV": 2.96, "conduction_offset_eV": 1.26, "work_of_separation_J_per_m2": 0.33, "shortest_distance_across_A": 3.08, "interface_dipole_eV": -0.09, "alignment": "staggered (type II), with the lower conduction edge in SiS₂ and the higher valence edge in Nd₂O₂Te"}, "standard_errors": {}, "definitions": {"valence_offset_eV": "The film's valence edge less the substrate's.", "conduction_offset_eV": "The film's conduction edge less the substrate's.", "work_of_separation_J_per_m2": "The energy to part the interface into two relaxed slabs, with the film still strained.", "shortest_distance_across_A": "The shortest distance between an atom of the substrate and one of the film.", "interface_dipole_eV": "How far joining raises the film's levels against the substrate's, from where a common vacuum level puts them."}, "search": ["the learned potential PET-MAD, with D3's dispersion, relaxed 32 placings, and has a work of separation of 0.42 J/m² for this one", "SiS₂ ends, before relaxing and in one cell of its face, in S₂, Si₂ at 1.1 Å, S₂ at 2.3 Å", "Nd₂O₂Te ends, before relaxing and in one cell of its face, in Nd, O₂Te at 0.6 Å, Nd at 1.2 Å, Nd at 1.7 Å", "the potential has no spin, and was given La in place of Nd"], "other_endings": [], "bonding": "shortest distance across 3.08 Å (Nd–S, the film's atom first); contacts within 1.17 times their covalent radii and 0.7 Å of both atoms' shortest: Nd–S 4.9 per nm² at 3.08–3.44 Å", "structure": {"cell_A": [[5.525, 5.58, 0.0], [-11.049, 11.159, 0.0], [0.0, 0.0, 50.4]], "symbols": "S S Si Si S S S S Si Si S S S S Si Si S S S S Si Si S S S S Si Si S S S S Si Si S S S S Si Si S S S S Si Si S S S S Si Si S S S S Si Si S S S S Si Si S S S S Si Si S S S S Si Si S S S S Si Si S S S S Si Si S S S S Si Si S S Nd O O Te Nd Nd O O Te Nd Nd O O Te Nd Nd O O Te Nd Nd O O Te Nd Nd O O Te Nd Nd O O Te Nd Nd O O Te Nd Nd O O Te Nd Nd O O Te Nd Nd O O Te Nd Nd O O Te Nd Nd O O Te Nd Nd O O Te Nd Nd O O Te Nd Nd O O Te Nd Nd O O Te Nd Nd O O Te Nd Nd O O Te Nd Nd O O Te Nd Nd O O Te Nd Nd O O Te Nd", "substrate_atoms": 96, "positions_from_the_learned_potential_A": [[-5.53, 9.52, 6.58], [-2.76, 7.23, 6.58], [-1.38, 8.37, 7.73], [-4.15, 8.37, 7.73], [-5.53, 7.21, 8.87], [-2.77, 9.53, 8.88], [-2.76, 6.75, 11.44], [-5.52, 9.99, 11.44], [-4.14, 11.16, 12.57], [-1.38, 11.16, 12.57], [-2.76, 9.99, 13.7], [-5.52, 6.75, 13.7], [-5.52, 9.54, 16.19], [-2.76, 7.2, 16.19], [-1.38, 8.37, 17.32], [-4.14, 8.37, 17.32], [-5.52, 7.2, 18.45], [-2.76, 9.54, 18.45], [-2.6, 6.63, 20.81], [-5.72, 10.09, 20.76], [-4.11, 5.55, 21.83], [-1.37, 5.54, 22.17], [-2.73, 9.87, 22.65], [-0.1, 6.84, 23.32], [-5.53, 15.1, 6.58], [-2.76, 12.81, 6.58], [-6.91, 8.37, 7.73], [-4.15, 13.95, 7.73], [-5.53, 12.79, 8.87], [-8.29, 9.53, 8.88], [-2.76, 12.33, 11.44], [-5.52, 15.57, 11.44], [-9.67, 11.16, 12.57], [-6.91, 11.16, 12.57], [-8.29, 9.99, 13.7], [-5.52, 12.33, 13.7], [-5.52, 15.12, 16.19], [-2.76, 12.78, 16.19], [-6.91, 8.37, 17.32], [-4.14, 13.95, 17.32], [-5.52, 12.78, 18.45], [-8.29, 9.54, 18.45], [-2.82, 12.36, 20.57], [-5.53, 15.62, 21.28], [-4.16, 11.17, 21.71], [-1.37, 11.16, 21.59], [-8.17, 10.11, 23.44], [-5.57, 6.89, 22.64], [-0.0, 3.94, 6.58], [-8.29, 12.81, 6.58], [-6.91, 13.95, 7.73], [1.38, 2.79, 7.73], [-0.0, 1.63, 8.87], [2.76, 3.95, 8.88], [-8.29, 12.33, 11.44], [0.0, 4.41, 11.44], [1.38, 5.58, 12.57], [4.14, 5.58, 12.57], [2.76, 4.41, 13.7], [0.0, 1.17, 13.7], [0.0, 3.96, 16.19], [-8.29, 12.78, 16.19], [-6.91, 13.95, 17.32], [1.38, 2.79, 17.32], [0.0, 1.62, 18.45], [2.76, 3.96, 18.45], [-8.4, 12.46, 21.2], [0.11, 4.32, 21.25], [-9.66, 11.21, 22.38], [-6.91, 11.23, 22.12], [2.74, 4.5, 23.65], [-5.34, 12.32, 23.12], [-0.0, 9.52, 6.58], [2.76, 7.23, 6.58], [-1.38, 2.79, 7.73], [1.38, 8.37, 7.73], [-0.0, 7.21, 8.87], [-2.77, 3.95, 8.88], [2.76, 6.75, 11.44], [0.0, 9.99, 11.44], [-4.14, 5.58, 12.57], [-1.38, 5.58, 12.57], [-2.76, 4.41, 13.7], [0.0, 6.75, 13.7], [0.0, 9.54, 16.19], [2.76, 7.2, 16.19], [-1.38, 2.79, 17.32], [1.38, 8.37, 17.32], [0.0, 7.2, 18.45], [-2.76, 3.96, 18.45], [2.8, 6.73, 21.25], [0.1, 9.92, 20.67], [1.38, 5.6, 22.38], [4.14, 5.6, 22.44], [-2.89, 4.44, 23.2], [0.01, 1.11, 23.65], [-6.29, 7.59, 43.82], [4.3, 5.29, 43.27], [-1.41, 11.05, 43.45], [-4.02, 13.66, 43.32], [-10.16, 11.53, 42.68], [2.8, 6.78, 42.13], [-6.11, 7.41, 41.59], [-0.57, 1.84, 41.53], [-3.31, 4.58, 41.57], [-3.92, 8.01, 41.03], [-7.62, 8.92, 40.42], [2.82, 6.78, 39.82], [-2.67, 12.3, 39.83], [-5.48, 15.16, 39.85], [-0.57, 1.84, 39.13], [1.29, 8.3, 38.73], [-7.63, 8.93, 38.06], [-2.05, 3.33, 38.06], [-4.84, 6.14, 38.06], [-5.48, 9.51, 37.45], [-9.12, 10.53, 36.95], [1.26, 8.33, 36.35], [-4.22, 13.89, 36.35], [4.04, 5.53, 36.35], [-2.12, 3.32, 35.74], [-0.24, 9.93, 35.25], [-9.19, 10.52, 34.65], [-3.62, 4.92, 34.64], [-6.41, 7.72, 34.64], [-7.05, 11.09, 34.04], [0.36, 0.95, 33.54], [-0.31, 9.91, 32.94], [-5.78, 15.47, 32.94], [2.48, 7.12, 32.94], [-3.69, 4.9, 32.33], [-1.8, 11.51, 31.83], [0.29, 0.94, 31.23], [-5.19, 6.5, 31.23], [-7.97, 9.3, 31.23], [-8.58, 12.72, 30.54], [-1.19, 2.43, 30.1], [-1.84, 11.5, 29.49], [3.71, 5.86, 29.43], [0.97, 8.62, 29.46], [-5.18, 6.51, 28.86], [-3.35, 13.0, 28.27], [-1.19, 2.43, 27.71], [-6.69, 8.01, 27.75], [-9.52, 10.88, 27.7], [0.95, 3.08, 27.08], [-2.67, 3.92, 26.56], [-3.13, 12.78, 25.91], [2.21, 7.37, 25.98], [-0.51, 10.15, 26.04], [-6.55, 7.86, 25.47], [-3.53, 10.38, 43.82], [1.54, 2.5, 43.27], [-4.17, 8.26, 43.45], [-6.78, 10.87, 43.32], [-7.4, 14.32, 42.68], [0.04, 3.99, 42.13], [-3.35, 10.2, 41.59], [2.19, 4.63, 41.53], [-0.54, 7.37, 41.57], [-1.16, 10.8, 41.03], [-4.86, 11.71, 40.42], [0.06, 3.99, 39.82], [-5.43, 9.51, 39.83], [-8.24, 12.37, 39.85], [2.19, 4.63, 39.13], [-1.48, 5.51, 38.73], [-4.86, 11.72, 38.06], [0.71, 6.12, 38.06], [-2.08, 8.93, 38.06], [-2.72, 12.3, 37.45], [-6.36, 13.32, 36.95], [-1.5, 5.54, 36.35], [-6.98, 11.1, 36.35], [1.28, 2.74, 36.35], [0.64, 6.11, 35.74], [-3.0, 7.14, 35.25], [-6.43, 13.31, 34.65], [-0.86, 7.71, 34.64], [-3.64, 10.51, 34.64], [-4.29, 13.88, 34.04], [3.12, 3.74, 33.54], [-3.07, 7.12, 32.94], [-8.55, 12.68, 32.94], [-0.28, 4.33, 32.94], [-0.93, 7.69, 32.33], [-4.56, 8.72, 31.83], [3.05, 3.73, 31.23], [-2.42, 9.29, 31.23], [-5.21, 12.09, 31.23], [-5.82, 15.51, 30.54], [1.58, 5.22, 30.11], [-4.61, 8.7, 29.49], [0.95, 3.07, 29.43], [-1.8, 5.84, 29.45], [-2.42, 9.31, 28.86], [-6.12, 10.2, 28.27], [1.58, 5.22, 27.71], [-3.93, 10.81, 27.76], [-6.76, 13.66, 27.64], [3.71, 5.87, 27.07], [0.1, 6.7, 26.56], [-5.9, 9.97, 25.93], [-0.55, 4.56, 25.98], [-3.28, 7.39, 26.01], [-3.8, 10.66, 25.48]], "relaxed_positions_A": [[-5.53, 9.52, 6.58], [-2.76, 7.23, 6.58], [-1.38, 8.37, 7.73], [-4.15, 8.37, 7.73], [-5.53, 7.21, 8.87], [-2.77, 9.53, 8.88], [-2.76, 6.75, 11.44], [-5.52, 9.99, 11.44], [-4.14, 11.16, 12.57], [-1.38, 11.16, 12.57], [-2.76, 9.99, 13.7], [-5.52, 6.75, 13.7], [-5.52, 9.54, 16.19], [-2.76, 7.2, 16.19], [-1.38, 8.37, 17.32], [-4.14, 8.37, 17.32], [-5.52, 7.2, 18.45], [-2.76, 9.54, 18.45], [-2.62, 6.64, 20.91], [-5.75, 10.1, 20.85], [-4.11, 5.56, 21.96], [-1.37, 5.56, 22.27], [-2.73, 9.87, 22.71], [-0.09, 6.87, 23.38], [-5.53, 15.1, 6.58], [-2.76, 12.81, 6.58], [-6.91, 8.37, 7.73], [-4.15, 13.95, 7.73], [-5.53, 12.79, 8.87], [-8.29, 9.53, 8.88], [-2.76, 12.33, 11.44], [-5.52, 15.57, 11.44], [-9.67, 11.16, 12.57], [-6.91, 11.16, 12.57], [-8.29, 9.99, 13.7], [-5.52, 12.33, 13.7], [-5.52, 15.12, 16.19], [-2.76, 12.78, 16.19], [-6.91, 8.37, 17.32], [-4.14, 13.95, 17.32], [-5.52, 12.78, 18.45], [-8.29, 9.54, 18.45], [-2.82, 12.34, 20.61], [-5.51, 15.62, 21.4], [-4.17, 11.16, 21.78], [-1.38, 11.17, 21.68], [-8.14, 10.16, 23.58], [-5.59, 6.91, 22.72], [-0.0, 3.94, 6.58], [-8.29, 12.81, 6.58], [-6.91, 13.95, 7.73], [1.38, 2.79, 7.73], [-0.0, 1.63, 8.87], [2.76, 3.95, 8.88], [-8.29, 12.33, 11.44], [0.0, 4.41, 11.44], [1.38, 5.58, 12.57], [4.14, 5.58, 12.57], [2.76, 4.41, 13.7], [0.0, 1.17, 13.7], [0.0, 3.96, 16.19], [-8.29, 12.78, 16.19], [-6.91, 13.95, 17.32], [1.38, 2.79, 17.32], [0.0, 1.62, 18.45], [2.76, 3.96, 18.45], [-8.39, 12.45, 21.29], [0.11, 4.35, 21.33], [-9.65, 11.22, 22.51], [-6.9, 11.25, 22.24], [2.73, 4.52, 23.72], [-5.3, 12.32, 23.18], [-0.0, 9.52, 6.58], [2.76, 7.23, 6.58], [-1.38, 2.79, 7.73], [1.38, 8.37, 7.73], [-0.0, 7.21, 8.87], [-2.77, 3.95, 8.88], [2.76, 6.75, 11.44], [0.0, 9.99, 11.44], [-4.14, 5.58, 12.57], [-1.38, 5.58, 12.57], [-2.76, 4.41, 13.7], [0.0, 6.75, 13.7], [0.0, 9.54, 16.19], [2.76, 7.2, 16.19], [-1.38, 2.79, 17.32], [1.38, 8.37, 17.32], [0.0, 7.2, 18.45], [-2.76, 3.96, 18.45], [2.81, 6.72, 21.32], [0.1, 9.95, 20.76], [1.39, 5.62, 22.47], [4.15, 5.61, 22.54], [-2.88, 4.43, 23.28], [0.01, 1.16, 23.72], [-6.27, 7.57, 43.68], [4.32, 5.27, 43.12], [-1.4, 11.02, 43.31], [-4.0, 13.64, 43.18], [-10.14, 11.51, 42.54], [2.82, 6.76, 41.99], [-6.1, 7.39, 41.45], [-0.56, 1.82, 41.39], [-3.29, 4.56, 41.43], [-3.91, 7.98, 40.89], [-7.61, 8.9, 40.28], [2.83, 6.75, 39.68], [-2.66, 12.27, 39.68], [-5.46, 15.14, 39.71], [-0.56, 1.82, 38.99], [1.3, 8.28, 38.58], [-7.61, 8.91, 37.92], [-2.04, 3.31, 37.91], [-4.83, 6.12, 37.91], [-5.47, 9.48, 37.31], [-9.11, 10.51, 36.81], [1.27, 8.31, 36.21], [-4.2, 13.87, 36.21], [4.06, 5.51, 36.21], [-2.11, 3.3, 35.6], [-0.22, 9.9, 35.1], [-9.18, 10.49, 34.5], [-3.61, 4.89, 34.5], [-6.39, 7.7, 34.5], [-7.04, 11.07, 33.89], [0.38, 0.93, 33.4], [-0.29, 9.89, 32.8], [-5.77, 15.45, 32.79], [2.49, 7.09, 32.79], [-3.68, 4.88, 32.18], [-1.79, 11.49, 31.69], [0.3, 0.92, 31.09], [-5.17, 6.48, 31.09], [-7.96, 9.28, 31.08], [-8.6, 12.72, 30.44], [-1.17, 2.39, 30.04], [-1.86, 11.5, 29.38], [3.7, 5.86, 29.38], [0.98, 8.59, 29.36], [-5.21, 6.54, 28.79], [-3.36, 12.99, 28.18], [-1.2, 2.42, 27.68], [-6.71, 8.02, 27.71], [-9.54, 10.89, 27.66], [0.93, 3.08, 27.12], [-2.63, 3.86, 26.57], [-3.12, 12.77, 25.82], [2.23, 7.34, 25.92], [-0.49, 10.13, 26.01], [-6.52, 7.82, 25.51], [-3.51, 10.36, 43.68], [1.55, 2.48, 43.12], [-4.16, 8.23, 43.31], [-6.77, 10.85, 43.18], [-7.38, 14.3, 42.54], [0.05, 3.97, 41.99], [-3.33, 10.18, 41.45], [2.2, 4.61, 41.39], [-0.53, 7.35, 41.43], [-1.15, 10.77, 40.89], [-4.85, 11.68, 40.28], [0.07, 3.96, 39.68], [-5.42, 9.48, 39.68], [-8.22, 12.35, 39.71], [2.21, 4.61, 38.99], [-1.46, 5.49, 38.58], [-4.85, 11.7, 37.92], [0.72, 6.1, 37.91], [-2.06, 8.91, 37.91], [-2.71, 12.27, 37.31], [-6.34, 13.3, 36.81], [-1.49, 5.52, 36.21], [-6.97, 11.08, 36.21], [1.3, 2.72, 36.21], [0.65, 6.09, 35.6], [-2.98, 7.11, 35.1], [-6.42, 13.28, 34.5], [-0.84, 7.68, 34.5], [-3.63, 10.49, 34.5], [-4.27, 13.86, 33.89], [3.14, 3.72, 33.4], [-3.06, 7.1, 32.8], [-8.53, 12.66, 32.79], [-0.27, 4.3, 32.79], [-0.91, 7.67, 32.18], [-4.55, 8.7, 31.69], [3.07, 3.71, 31.09], [-2.41, 9.27, 31.09], [-5.2, 12.07, 31.08], [-5.83, 15.51, 30.44], [1.6, 5.18, 30.04], [-4.62, 8.71, 29.38], [0.93, 3.07, 29.39], [-1.8, 5.82, 29.34], [-2.45, 9.33, 28.79], [-6.12, 10.2, 28.18], [1.56, 5.22, 27.67], [-3.95, 10.82, 27.71], [-6.79, 13.68, 27.61], [3.69, 5.87, 27.1], [0.13, 6.64, 26.56], [-5.89, 9.96, 25.83], [-0.53, 4.52, 25.91], [-3.26, 7.37, 25.95], [-3.77, 10.64, 25.51]], "largest_force_eV_per_A": 0.033}, "run_times": ["structure search with the learned potential PET-MAD and D3 (206 atoms): 436 s on 16 vCPUs (AMD EPYC).", "r²SCAN+rVV10 potentials and edges of a bulk crystal in our DFT code, 2 runs (5 to 6 atoms): 4 to 9 s each on 16 vCPUs (AMD EPYC, Intel Xeon).", "HSE06 band edges of a bulk crystal in our DFT code (6 atoms): 7 s on 16 vCPUs (AMD EPYC).", "HSE06 band edges of a bulk crystal in our DFT code (5 atoms): 28 s on 16 vCPUs (AMD EPYC).", "r²SCAN+rVV10 relaxation of a slab in our DFT code, 3 runs (96 to 206 atoms): 34 to 985 s each on 16 vCPUs (Intel Xeon).", "r²SCAN+rVV10 single point of a slab in our DFT code, 3 runs (96 to 206 atoms): 88 to 717 s each on 16 vCPUs (Intel Xeon)."]}